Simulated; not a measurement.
{"material": "I4mm Pb₂ZrTiO₆(100) [perovskite (110)] on I-42d CuGaSe₂(110)", "family": "junctions of semiconductors and insulators", "design": {"substrate": "CuGaSe2", "film": "Pb2ZrTiO6", "fit": 1}, "method": "One abrupt interface between two stoichiometric slabs in vacuum, at 0 K, with the film strained to the substrate. Indices are on the axes of each space group's standard setting. Each crystal was relaxed beforehand in r²SCAN+rVV10 in VASP. The learned potential PET-MAD ranked its faces and endings, and with D3 chose the arrangement, and but for magnetic metals and some other magnets set the film's thinning and inner displacements and each slab's far face, which DFT holds as they are. r²SCAN+rVV10 in our DFT code (PAW, 480 eV, dipole correction) relaxed up to 6 Å on each side of the interface, and the same atoms of each slab alone, for up to three pairs of endings. The values are those of the pair with the highest work of separation less the cost of its two cuts, which is the potential's less what the bare slabs gain in DFT. That pair's bare film is then compared, by its shape, with a table, made once beforehand, of the substrates that this library's calculations relaxed for the same cut of its face. Here the most like of them lies clearly above the lowest in a cell that tiles this one, of those with no more paired anions. So the film is also started from that lowest slab, strained to fit, and relaxed and run in the same way as the search's. It ends 0.20 J/m² lower, so the work of separation, the film's bare levels and the dipole are that film's. The field that carries the film's band edges to the interface in the joined cell is still fitted with the search's own film. Band edges are those of the unstrained bulk crystals in HSE06, plus any spin–orbit shift, lined up by the atoms' potentials in each slab's middle, and followed to the interface along any field there. The spin–orbit shifts of Pb₂ZrTiO₆ are HSE06's own, on that build. They're how far the whole zone's edges move, against the mean potential, when the coupling is turned on. The spin–orbit shifts of CuGaSe₂ are from r²SCAN in VASP.", "check_against_measurements": {"summary": "The valence offsets were compared with published measurements on 103 pairs, whatever face was measured, and the conduction offsets on 40, many of them derived from measured gaps. They were 0.91 and 0.93 eV off (root mean square). Half of the valence offsets were within 0.38 eV, but 19 missed by over 1 eV, and the worst by 3.9 eV. Sorted afterwards, those with a face that is said to be made neutral by a partly filled plane, or with a warning of a field, did no better than predicting no change, and those with a gap of over 6 eV were about 1.2 eV off. The work and the dipole are unchecked. About a fifth of the library was added after this comparison: most of its magnets, ordered alloys and semimetals, every crystal of over 24 atoms, and those with Pr, Nd or a noble gas.", "properties": {"valence offset": {"bar": "missed, with a mean error in a change of 0.92 eV, against a bar of 0.35 and 1.76 for predicting no change", "least_change_taken_as_resolved": "0.95 eV"}, "conduction offset": {"bar": "missed, with a mean error in a change of 0.70 eV, against a bar of 0.35 and 1.42 for predicting no change", "least_change_taken_as_resolved": "0.95 eV"}}}, "known_limit": "Our DFT code often warns that a k-mesh, which is shifted off Γ, lacks the crystal's symmetry. For 107 bulk crystals with that warning, the HSE06 gaps were within 0.1 eV of VASP's. Its effect on the slabs is untested.", "warnings": ["Pb₂ZrTiO₆ is a small ordered cell, which stands for a crystal whose mixed atoms are usually disordered. Its gap and band edges may differ from a random one's by a few tenths of an eV.", "Nothing tests how far the two crystals would react in time, or whether this interface could be grown. Other faces, endings or oxygen contents can give very different values."], "caution": "Some of these results are doubtful; see the notes after them.", "substrate": {"formula": "CuGaSe2", "space_group": "I-42d", "lattice_lengths_A": [5.594, 5.594, 11.04], "face": "(110)", "cells_in_the_ending": 1, "outer_planes_before_relaxing": "CuGaSe₂, CuGaSe₂ at 2.0 Å", "on_the_relaxed_bare_face": "each element's outermost atom lies at a depth of 0.0 Å for Se, 0.9 Å for Ga and 0.9 Å for Cu", "hse06_gap_eV": 1.36, "r2scan_rvv10_gap_without_spin_orbit_coupling_eV": 0.59, "spin_orbit_coupling_included": true, "bare_ionisation_energy_eV": 5.6, "bare_electron_affinity_eV": 4.23}, "film": {"formula": "Pb2ZrTiO6", "space_group": "I4mm", "lattice_lengths_A": [5.683, 5.683, 8.287], "face": "(100)", "cells_in_the_ending": 1, "outer_planes_before_relaxing": "O₂, Pb₂ZrTiO₂ at 1.5 Å, O₄ at 2.9 Å (the cut goes through a plane of O₄, and leaves it partly filled, with O₂)", "on_the_relaxed_bare_face": "each element's outermost atom lies at a depth of 0.0 Å for Pb, 0.3 Å for O, 1.8 Å for Zr and 2.3 Å for Ti", "note": "The lattice lengths are the unstrained crystal's, and the bare levels the strained film's.", "hse06_gap_eV": 3.11, "r2scan_rvv10_gap_without_spin_orbit_coupling_eV": 2.58, "spin_orbit_coupling_included": true, "bare_ionisation_energy_eV": 5.49, "bare_electron_affinity_eV": 2.38}, "fit": "2 cells of Pb₂ZrTiO₆(100) on 2 of CuGaSe₂(110), with [001] along [1-10], in 87.3 Å² and 236 atoms; the film is strained by −2.9% and −4.5% in the plane and +3.5% along its normal", "values": {"valence_offset_eV": -2.05, "conduction_offset_eV": -0.3, "work_of_separation_J_per_m2": 0.57, "shortest_distance_across_A": 1.85, "interface_dipole_eV": -2.16, "alignment": "staggered (type II), with the lower conduction edge in Pb₂ZrTiO₆ and the higher valence edge in CuGaSe₂"}, "standard_errors": {}, "definitions": {"valence_offset_eV": "The film's valence edge less the substrate's.", "conduction_offset_eV": "The film's conduction edge less the substrate's.", "work_of_separation_J_per_m2": "The energy to part the interface into two relaxed slabs, with the film still strained.", "shortest_distance_across_A": "The shortest distance between an atom of the substrate and one of the film.", "interface_dipole_eV": "How far joining raises the film's levels against the substrate's, from where a common vacuum level puts them."}, "search": ["the learned potential PET-MAD, with D3's dispersion, relaxed 32 placings, and has a work of separation of 0.80 J/m² for this one, against its own bare slabs", "CuGaSe₂ ends, before relaxing and in one cell of its face, in CuGaSe₂, CuGaSe₂ at 2.0 Å", "Pb₂ZrTiO₆ ends, before relaxing and in one cell of its face, in O₂, Pb₂ZrTiO₂ at 1.5 Å, O₄ at 2.9 Å (the cut goes through a plane of O₄, and leaves it partly filled, with O₂)", "Pb₂ZrTiO₆'s indices are on its ordered cell's axes, and its (100) is the (110) face of its parent perovskite"], "other_endings": [], "bonding": "shortest distance across 1.85 Å (O–Ga, the film's atom first); contacts within 1.17 times their covalent radii and 0.7 Å of both atoms' shortest: O–Ga 2.3 per nm² at 1.85–1.89 Å, O–Cu 1.1 per nm² at 1.96 Å, Pb–Se 4.6 per nm² at 2.80–3.09 Å", "structure": {"cell_A": [[4.608, 6.431, 0.0], [-8.974, 6.431, 0.0], [0.0, 0.0, 57.6]], "symbols": "Se Cu Ga Se Se Cu Ga Se Se Cu Ga Se Se Cu Ga Se Se Cu Ga Se Se Cu Ga Se Se Cu Ga Se Se Cu Ga Se Se Cu Ga Se Se Cu Ga Se Se Cu Ga Se Se Cu Ga Se Se Cu Ga Se Se Cu Ga Se Se Cu Ga Se Se Cu Ga Se Se Cu Ga Se Se Cu Ga Se Se Cu Ga Se Se Cu Ga Se Se Cu Ga Se Se Cu Ga Se Se Cu Ga Se Se Cu Ga Se O O Pb Pb Zr Ti O O O O O O Pb Pb Zr Ti O O O O O O Pb Pb Zr Ti O O O O O O Pb Pb Zr Ti O O O O O O Pb Pb Zr Ti O O O O O O Pb Pb Zr Ti O O O O O O Pb Pb Zr Ti O O O O O O Pb Pb Zr Ti O O O O O O Pb Pb Zr Ti O O O O O O Pb Pb Zr Ti O O O O O O Pb Pb Zr Ti O O O O O O Pb Pb Zr Ti O O O O O O Pb Pb Zr Ti O O O O O O Pb Pb Zr Ti O O O O", "substrate_atoms": 96, "positions_from_the_learned_potential_A": [[-1.15, 5.7, 7.15], [-3.68, 9.84, 7.75], [-5.9, 6.82, 7.72], [-5.58, 8.9, 6.8], [0.1, 2.42, 9.16], [-6.47, 9.46, 8.95], [-2.25, 6.43, 9.14], [2.31, 5.52, 9.15], [-5.54, 8.83, 11.09], [-5.59, 6.42, 11.1], [-3.25, 9.66, 11.11], [-1.07, 5.65, 11.13], [2.34, 5.64, 13.08], [-2.18, 6.43, 13.09], [2.3, 3.22, 13.09], [0.02, 2.4, 13.11], [-1.07, 5.61, 15.06], [-3.27, 9.65, 15.07], [-5.58, 6.43, 15.07], [-5.54, 8.85, 15.09], [0.04, 2.42, 17.03], [2.3, 3.22, 17.05], [-2.18, 6.43, 17.05], [2.33, 5.61, 17.06], [-5.56, 8.83, 19.01], [-5.58, 6.43, 19.03], [-3.27, 9.65, 19.03], [-1.05, 5.64, 19.04], [2.34, 5.64, 20.99], [-2.18, 6.43, 21.0], [2.3, 3.22, 21.0], [0.02, 2.4, 21.02], [-1.07, 5.61, 22.97], [-3.27, 9.65, 22.98], [-5.58, 6.43, 22.98], [-5.54, 8.85, 23.0], [0.06, 2.4, 24.92], [-6.64, 9.6, 25.02], [-2.17, 6.43, 24.98], [2.36, 5.58, 24.95], [-5.65, 8.91, 27.1], [-5.61, 6.54, 26.87], [-3.37, 9.66, 26.91], [-0.9, 5.6, 26.86], [2.11, 5.77, 29.14], [4.16, 6.56, 28.42], [2.17, 3.39, 29.08], [-0.08, 2.42, 28.93], [-7.94, 5.7, 7.15], [-1.49, 3.41, 7.75], [0.89, 6.82, 7.72], [-3.4, 2.47, 6.8], [-2.09, 8.85, 9.16], [0.32, 9.46, 8.95], [4.54, 6.43, 9.14], [-4.49, 5.52, 9.15], [1.25, 8.83, 11.09], [1.21, 6.42, 11.1], [-1.07, 3.23, 11.11], [-7.86, 5.65, 11.13], [-4.45, 5.64, 13.08], [-0.0, 0.0, 13.09], [0.12, 9.65, 13.09], [-2.16, 8.83, 13.11], [-3.25, 12.05, 15.06], [-1.09, 3.22, 15.07], [1.21, 6.43, 15.07], [-3.36, 2.42, 15.09], [-2.14, 8.85, 17.03], [-4.49, 3.22, 17.05], [-0.0, 0.0, 17.05], [-4.47, 5.61, 17.06], [1.23, 8.83, 19.01], [1.21, 6.43, 19.03], [-1.09, 3.22, 19.03], [-7.84, 5.64, 19.04], [-4.45, 5.64, 20.99], [-0.0, 0.0, 21.0], [-4.49, 3.22, 21.0], [-2.16, 8.83, 21.02], [-3.25, 12.05, 22.97], [-1.09, 3.22, 22.98], [1.21, 6.43, 22.98], [-3.36, 2.42, 23.0], [-2.18, 8.86, 24.94], [0.09, 9.65, 24.95], [-8.97, 6.43, 24.96], [-4.47, 5.63, 24.97], [1.26, 8.81, 26.86], [1.39, 6.42, 26.96], [-1.11, 3.21, 26.89], [-7.84, 5.65, 26.95], [-4.38, 5.67, 28.71], [-2.04, 6.17, 28.81], [-4.52, 3.31, 28.77], [-2.09, 8.66, 28.65], [-0.11, 0.09, 50.8], [0.5, 4.43, 50.7], [0.35, 2.23, 49.75], [2.54, 5.32, 49.81], [1.29, 8.75, 49.72], [-0.62, 5.28, 49.56], [-4.25, 10.21, 49.9], [-2.0, 3.94, 49.77], [0.15, 4.8, 48.0], [-6.54, 9.61, 48.55], [-4.02, 12.51, 48.02], [2.71, 7.74, 48.24], [0.25, 7.16, 46.66], [-2.19, 3.72, 46.68], [1.42, 3.78, 46.77], [3.65, 7.05, 46.82], [0.4, 2.03, 46.81], [2.74, 5.38, 46.68], [-8.6, 6.18, 45.39], [-1.81, 1.38, 45.3], [0.41, 4.51, 45.15], [-6.26, 9.36, 45.27], [0.09, 2.21, 43.81], [2.34, 5.28, 43.82], [1.44, 8.58, 43.81], [-0.87, 5.39, 43.81], [-4.02, 10.04, 43.86], [-1.79, 3.73, 43.77], [0.43, 4.57, 42.45], [-6.24, 9.42, 42.36], [-4.02, 12.55, 42.21], [-1.83, 1.32, 42.33], [0.15, 7.03, 40.87], [-2.21, 3.67, 40.88], [1.38, 3.76, 40.87], [3.68, 7.0, 40.87], [0.4, 2.0, 40.92], [2.75, 5.34, 40.83], [-8.6, 6.18, 39.51], [-1.81, 1.38, 39.42], [0.41, 4.51, 39.27], [-6.26, 9.36, 39.39], [0.09, 2.21, 37.92], [2.34, 5.28, 37.94], [1.44, 8.58, 37.93], [-0.87, 5.39, 37.93], [-4.02, 10.04, 37.98], [-1.79, 3.73, 37.88], [0.43, 4.57, 36.57], [-6.24, 9.42, 36.48], [-3.99, 12.45, 36.26], [2.8, 7.67, 36.5], [0.16, 7.08, 35.1], [-2.19, 3.81, 35.08], [1.4, 3.77, 35.01], [3.68, 7.02, 34.96], [0.4, 2.03, 35.11], [2.77, 5.32, 34.87], [-8.62, 6.3, 33.55], [-1.85, 1.37, 33.58], [0.64, 4.28, 33.11], [-6.23, 9.18, 33.68], [0.28, 2.22, 32.05], [2.53, 5.34, 32.1], [1.44, 8.64, 32.15], [-5.37, 8.61, 32.24], [-4.08, 10.04, 31.95], [-1.64, 3.61, 32.01], [-6.51, 9.45, 30.88], [0.61, 9.13, 30.42], [-4.59, 3.3, 50.8], [-3.98, 7.65, 50.7], [-4.13, 5.45, 49.75], [-1.95, 8.53, 49.81], [-3.19, 11.97, 49.72], [-5.11, 8.5, 49.56], [0.23, 6.99, 49.9], [-6.49, 7.16, 49.77], [-4.34, 8.01, 48.0], [-2.05, 6.4, 48.55], [0.47, 9.29, 48.02], [-1.78, 10.96, 48.24], [-4.24, 10.38, 46.66], [-6.68, 6.93, 46.68], [-3.06, 7.0, 46.77], [-0.84, 10.27, 46.82], [-4.09, 5.24, 46.81], [-1.75, 8.6, 46.68], [-4.12, 2.97, 45.39], [-6.3, 4.59, 45.3], [-4.08, 7.73, 45.15], [-1.77, 6.14, 45.27], [-4.4, 5.42, 43.81], [-2.15, 8.5, 43.82], [-3.05, 11.8, 43.81], [-5.36, 8.61, 43.81], [0.47, 6.83, 43.86], [-6.28, 6.95, 43.77], [-4.06, 7.79, 42.45], [-1.75, 6.2, 42.36], [0.47, 9.33, 42.21], [-6.32, 4.54, 42.33], [-4.34, 10.25, 40.87], [-6.69, 6.89, 40.88], [-3.11, 6.97, 40.87], [-0.81, 10.22, 40.87], [-4.08, 5.22, 40.92], [-1.73, 8.56, 40.83], [-4.12, 2.97, 39.51], [-6.3, 4.59, 39.42], [-4.08, 7.73, 39.27], [-1.77, 6.14, 39.39], [-4.4, 5.42, 37.92], [-2.15, 8.5, 37.94], [-3.05, 11.8, 37.93], [-5.36, 8.61, 37.93], [0.47, 6.83, 37.98], [-6.28, 6.95, 37.88], [-4.06, 7.79, 36.57], [-1.75, 6.2, 36.48], [0.52, 9.26, 36.26], [-1.68, 10.87, 36.56], [-4.26, 10.3, 35.14], [-6.68, 6.93, 35.06], [-3.14, 7.02, 34.9], [-0.8, 10.2, 35.04], [-4.08, 5.22, 35.15], [-1.72, 8.54, 34.99], [-4.22, 3.06, 33.53], [-1.9, 11.07, 33.82], [-4.02, 7.67, 33.22], [-1.72, 5.99, 33.67], [-4.24, 5.44, 31.49], [-1.92, 8.59, 31.51], [-2.84, 11.69, 32.2], [-0.86, 5.41, 32.18], [0.6, 6.74, 32.2], [-6.24, 6.95, 31.88], [-1.61, 6.05, 30.73], [-1.56, 10.77, 31.03]], "relaxed_positions_A": [[-1.15, 5.7, 7.15], [-3.68, 9.84, 7.75], [-5.9, 6.82, 7.72], [-5.58, 8.9, 6.8], [0.1, 2.42, 9.16], [-6.47, 9.46, 8.95], [-2.25, 6.43, 9.14], [2.31, 5.52, 9.15], [-5.54, 8.83, 11.09], [-5.59, 6.42, 11.1], [-3.25, 9.66, 11.11], [-1.07, 5.65, 11.13], [2.34, 5.64, 13.08], [-2.18, 6.43, 13.09], [2.3, 3.22, 13.09], [0.02, 2.4, 13.11], [-1.07, 5.61, 15.06], [-3.27, 9.65, 15.07], [-5.58, 6.43, 15.07], [-5.54, 8.85, 15.09], [0.04, 2.42, 17.03], [2.3, 3.22, 17.05], [-2.18, 6.43, 17.05], [2.33, 5.61, 17.06], [-5.56, 8.83, 19.01], [-5.58, 6.43, 19.03], [-3.27, 9.65, 19.03], [-1.05, 5.64, 19.04], [2.34, 5.64, 20.99], [-2.18, 6.43, 21.0], [2.3, 3.22, 21.0], [0.02, 2.4, 21.02], [-1.07, 5.61, 22.97], [-3.27, 9.65, 22.98], [-5.58, 6.43, 22.98], [-5.54, 8.85, 23.0], [0.06, 2.41, 24.92], [-6.66, 9.62, 25.0], [-2.18, 6.44, 24.97], [2.35, 5.59, 24.96], [-5.66, 8.9, 27.08], [-5.63, 6.53, 26.87], [-3.39, 9.66, 26.9], [-0.91, 5.61, 26.88], [2.1, 5.77, 29.13], [4.14, 6.57, 28.43], [2.16, 3.39, 29.07], [-0.09, 2.43, 28.93], [-7.94, 5.7, 7.15], [-1.49, 3.41, 7.75], [0.89, 6.82, 7.72], [-3.4, 2.47, 6.8], [-2.09, 8.85, 9.16], [0.32, 9.46, 8.95], [4.54, 6.43, 9.14], [-4.49, 5.52, 9.15], [1.25, 8.83, 11.09], [1.21, 6.42, 11.1], [-1.07, 3.23, 11.11], [-7.86, 5.65, 11.13], [-4.45, 5.64, 13.08], [0.0, 0.0, 13.09], [0.12, 9.65, 13.09], [-2.16, 8.83, 13.11], [-3.25, 12.05, 15.06], [-1.09, 3.22, 15.07], [1.21, 6.43, 15.07], [-3.36, 2.42, 15.09], [-2.14, 8.85, 17.03], [-4.49, 3.22, 17.05], [0.0, 0.0, 17.05], [-4.47, 5.61, 17.06], [1.23, 8.83, 19.01], [1.21, 6.43, 19.03], [-1.09, 3.22, 19.03], [-7.84, 5.64, 19.04], [-4.45, 5.64, 20.99], [0.0, 0.0, 21.0], [-4.49, 3.22, 21.0], [-2.16, 8.83, 21.02], [-3.25, 12.05, 22.97], [-1.09, 3.22, 22.98], [1.21, 6.43, 22.98], [-3.36, 2.42, 23.0], [-2.18, 8.87, 24.94], [0.09, 9.66, 24.94], [-8.97, 6.43, 24.94], [-4.47, 5.63, 24.98], [1.23, 8.82, 26.87], [1.36, 6.44, 26.95], [-1.13, 3.22, 26.87], [-7.86, 5.66, 26.96], [-4.38, 5.69, 28.72], [-2.05, 6.19, 28.83], [-4.56, 3.33, 28.78], [-2.12, 8.65, 28.66], [-0.1, 0.08, 50.79], [0.51, 4.43, 50.69], [0.36, 2.23, 49.74], [2.54, 5.31, 49.8], [1.3, 8.75, 49.72], [-0.62, 5.28, 49.56], [-4.25, 10.21, 49.89], [-1.99, 3.94, 49.77], [0.15, 4.79, 48.0], [-6.53, 9.61, 48.54], [-4.01, 12.5, 48.01], [2.71, 7.74, 48.23], [0.26, 7.16, 46.65], [-2.18, 3.72, 46.67], [1.43, 3.78, 46.76], [3.66, 7.05, 46.81], [0.41, 2.03, 46.8], [2.75, 5.38, 46.67], [-8.6, 6.18, 45.38], [-1.8, 1.38, 45.3], [0.42, 4.51, 45.15], [-6.25, 9.36, 45.26], [0.1, 2.21, 43.8], [2.35, 5.28, 43.81], [1.45, 8.58, 43.8], [-0.86, 5.39, 43.8], [-4.01, 10.04, 43.85], [-1.78, 3.73, 43.76], [0.44, 4.57, 42.44], [-6.23, 9.41, 42.36], [-4.01, 12.55, 42.2], [-1.83, 1.32, 42.32], [0.16, 7.03, 40.86], [-2.2, 3.67, 40.87], [1.39, 3.76, 40.86], [3.69, 7.0, 40.86], [0.41, 2.0, 40.91], [2.76, 5.34, 40.82], [-8.6, 6.18, 39.5], [-1.8, 1.38, 39.41], [0.42, 4.51, 39.26], [-6.25, 9.36, 39.38], [0.1, 2.21, 37.92], [2.35, 5.28, 37.93], [1.45, 8.58, 37.92], [-0.86, 5.39, 37.92], [-4.01, 10.04, 37.97], [-1.78, 3.73, 37.88], [0.44, 4.57, 36.56], [-6.23, 9.41, 36.47], [-3.98, 12.44, 36.26], [2.81, 7.66, 36.52], [0.18, 7.07, 35.06], [-2.17, 3.79, 35.05], [1.4, 3.77, 34.99], [3.7, 7.0, 34.96], [0.4, 2.03, 35.15], [2.76, 5.32, 34.87], [-8.6, 6.3, 33.59], [-1.85, 1.38, 33.61], [0.65, 4.25, 33.08], [-6.22, 9.16, 33.68], [0.3, 2.21, 31.99], [2.55, 5.32, 32.08], [1.45, 8.64, 32.14], [-5.36, 8.61, 32.23], [-4.09, 10.05, 31.97], [-1.64, 3.61, 32.0], [-6.52, 9.46, 30.9], [0.58, 9.14, 30.44], [-4.59, 3.3, 50.79], [-3.98, 7.65, 50.69], [-4.12, 5.44, 49.74], [-1.94, 8.53, 49.8], [-3.19, 11.96, 49.72], [-5.1, 8.5, 49.56], [0.24, 6.99, 49.89], [-6.48, 7.16, 49.77], [-4.33, 8.01, 48.0], [-2.05, 6.4, 48.54], [0.48, 9.29, 48.01], [-1.77, 10.95, 48.23], [-4.23, 10.37, 46.65], [-6.67, 6.93, 46.67], [-3.06, 7.0, 46.76], [-0.83, 10.27, 46.81], [-4.08, 5.24, 46.8], [-1.74, 8.59, 46.67], [-4.11, 2.96, 45.38], [-6.29, 4.59, 45.3], [-4.07, 7.72, 45.15], [-1.77, 6.14, 45.26], [-4.39, 5.42, 43.8], [-2.14, 8.5, 43.81], [-3.04, 11.79, 43.8], [-5.35, 8.61, 43.8], [0.47, 6.82, 43.85], [-6.27, 6.95, 43.76], [-4.05, 7.79, 42.44], [-1.74, 6.2, 42.36], [0.48, 9.33, 42.2], [-6.31, 4.53, 42.32], [-4.33, 10.24, 40.86], [-6.69, 6.89, 40.87], [-3.1, 6.97, 40.86], [-0.8, 10.21, 40.86], [-4.07, 5.22, 40.91], [-1.72, 8.56, 40.82], [-4.11, 2.96, 39.5], [-6.29, 4.59, 39.41], [-4.07, 7.72, 39.26], [-1.77, 6.14, 39.38], [-4.39, 5.42, 37.92], [-2.14, 8.5, 37.93], [-3.04, 11.79, 37.92], [-5.35, 8.61, 37.92], [0.47, 6.82, 37.97], [-6.27, 6.95, 37.88], [-4.05, 7.79, 36.56], [-1.74, 6.2, 36.47], [0.53, 9.25, 36.26], [-1.67, 10.87, 36.56], [-4.23, 10.3, 35.11], [-6.66, 6.92, 35.04], [-3.13, 7.01, 34.89], [-0.79, 10.2, 35.03], [-4.08, 5.22, 35.16], [-1.72, 8.54, 34.99], [-4.21, 3.05, 33.53], [-1.9, 11.07, 33.81], [-4.01, 7.66, 33.21], [-1.7, 5.97, 33.69], [-4.23, 5.41, 31.5], [-1.88, 8.59, 31.52], [-2.86, 11.7, 32.17], [-0.85, 5.4, 32.17], [0.61, 6.74, 32.23], [-6.24, 6.95, 31.88], [-1.61, 6.06, 30.74], [-1.57, 10.77, 31.04]], "largest_force_eV_per_A": 0.021}, "notes_on_the_results": {"warnings": ["Pb₂ZrTiO₆'s bare levels, and so the dipole, are those of its partly filled plane, and may be far from a real surface's. So may the line-up, where the crystals hardly bond.", "The joined cell has rearranged, moving an atom of O in Pb₂ZrTiO₆ by 2.6 Å, and another search could end elsewhere.", "Alone, the slab of Pb₂ZrTiO₆ has rearranged, moving an atom of O by 3.0 Å. Its bare levels are that slab's, and the work is measured against it.", "In the joined cell, through much of the slab of Pb₂ZrTiO₆, some distances between neighbours have changed by about 0.3 Å beyond any strain, so it may no longer have the structure that is named.", "The joined cell is the search's own, and wasn't started again from the lower bare film, so it may not be the lowest. A lower one would have a higher work, and could have another line-up and dipole.", "The comparison with measurements had each search's own bare slabs and joined cell, so it doesn't test a work that is found this way.", "The comparison with measurements had no search of the whole zone, and took every spin–orbit shift from r²SCAN, so it doesn't test how the edges of Pb₂ZrTiO₆ are found here."]}, "run_times": ["structure search with the learned potential PET-MAD and D3 (236 atoms): 1,202 s on 16 vCPUs (AMD EPYC).", "r²SCAN+rVV10 potentials and edges of a bulk crystal in our DFT code, 2 runs (8 to 10 atoms): 7 s each on 16 vCPUs (AMD EPYC).", "HSE06 band edges of a bulk crystal in our DFT code, 2 runs (8 to 10 atoms): 14 to 39 s each on 16 vCPUs (AMD EPYC, Intel Xeon).", "r²SCAN+rVV10 relaxation of a slab in our DFT code, 3 runs (96 to 236 atoms): 117 to 1,956 s each on 16 vCPUs (AMD EPYC).", "r²SCAN+rVV10 single point of a slab in our DFT code, 3 runs (96 to 236 atoms): 89 to 795 s each on 16 vCPUs (AMD EPYC).", "r²SCAN+rVV10 relaxation of the film that starts from the table's slab in our DFT code (140 atoms): 443 s on 16 vCPUs (Intel Xeon).", "r²SCAN+rVV10 single point of the film that starts from the table's slab in our DFT code (140 atoms): 127 s on 16 vCPUs (Intel Xeon).", "HSE06 band edges of CuGaSe₂, at listed points and over the zone, in our DFT code (8 atoms): 13 s on 16 vCPUs (AMD EPYC).", "HSE06 band edges of Pb₂ZrTiO₆, at listed points and over the zone, in our DFT code (10 atoms): 21 s on 16 vCPUs (AMD EPYC).", "HSE06 band edges of Pb₂ZrTiO₆ over the zone, without and with spin–orbit coupling, each started from r²SCAN, in our DFT code (10 atoms): 351 s on 16 vCPUs (Intel Xeon)."]}